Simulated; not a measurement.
{"material": "One layer of HfSe₂ on one polar layer of α-In₂Se₃-type In₂S₃, in both of its polarities", "series": ["One layer of a semiconductor on one of α-In₂Se₃-type In₂S₃: the semiconductor, and with it the polar layer's strain changes", "One layer of HfSe₂ on one polar layer: the polar layer, and with it that layer's strain changes"], "method": "Plane-wave PAW DFT in VASP, with static nuclei and a dipole correction, for a free-standing stack. It's relaxed in r²SCAN+rVV10 at 380 eV and 12×12 k-points, and again in each of rev-vdW-DF2 and optB86b-vdW, on that method's own lattice. The cell has 1×1 of the semiconductor, on its own lattice, over 1×1 of the polar layer, which is strained to fit it. Their lattices are 0° apart. HSE06-D3(BJ) gives single points on the r²SCAN+rVV10 structures, at 350 eV and 9×9 k-points. Levels are generalised Kohn–Sham ones, on the mesh and the lines of symmetry, or for HSE06 on its mesh and at the main method's edges and valleys. Spin–orbit coupling is left out unless it's named, and starts with spin were tried in r²SCAN+rVV10. Each layer's type of structure is assumed, and it may never have been made in that form. In each polarity, every registry in which the layers share a threefold axis was roughly relaxed in rev-vdW-DF2, with the semiconductor as it is and turned by 60°, and all methods take the lowest. No lower symmetry was tried. Where the gap is small in rev-vdW-DF2, rev-vdW-DF2 with spin–orbit coupling and optB86b-vdW, the levels, the step and any moved electrons are from a single point with a smearing of 0.01 eV, in place of 0.05. Where a gap is closed, or so small that the smearing lets charge cross it, those k-points are too few. So unless a doubt says otherwise, the levels there, and any step and moved electrons, are from single points with 30×30 k-points and a smearing of 0.01 eV. Without spin–orbit coupling, so are the other polarity's step and levels, and the energy between the polarities, which then sets the binding energy of the one with the smaller gap. The structures keep the usual settings. The FFT grids are set by hand, so that compared runs share them, and VASP warns wherever one is under its accurate size.", "definitions": "The binding energy is against the layers alone on the same lattice, per area of one interface, and a spacing is between the facing planes of atoms. The potential's step is the electrostatic potential in the vacuum above less that below, and so is positive where the dipole points up. An electron's vacuum level is that much higher below than above. The polarisation is the dipole per area, which is ε₀ times the step. The moved electrons are those that cross the middle of a gap as the layers are put together. A layer's edge is its highest filled or lowest empty state that lies mostly on its atoms, and is null if under 70% of that state does, if it may be a nearly free state, if the filled and empty bands cross, or if none was among the calculated bands.", "known_errors": ["These junctions weren't checked against measurements. The polar layer's strain moves its band edges, and a real junction would have a moiré in its place.", "These methods' gaps, HSE06's included, are usually under a free layer's quasiparticle gap, so they can close the gap, and move charge across it, where a real junction wouldn't."], "doubts": ["Some of these results are doubtful; see the notes after them."], "layers_from_the_bottom": [{"layer": "α-In₂Se₃-type In₂S₃", "structure": "of α-In₂Se₃'s type", "r²SCAN+rVV10": {"own_lattice_constant_A": 3.868, "strain_percent": -3.08, "size_of_its_own_step_V": 1.683}}, {"layer": "HfSe₂", "structure": "octahedral (T)", "r²SCAN+rVV10": {"own_lattice_constant_A": 3.748, "strain_percent": 0.0, "size_of_its_own_step_V": 0.0}}], "polarities": {"its dipole towards the semiconductor, which lies on its fourfold side": {"binding_energy_meV_per_A2": {"r²SCAN+rVV10": 16.59}, "spacing_A": {"r²SCAN+rVV10": 3.07, "rev-vdW-DF2": 2.99, "optB86b-vdW": 3.0}, "potential's_step_V": {"r²SCAN+rVV10": 1.679, "rev-vdW-DF2": 1.484, "optB86b-vdW": 1.491, "HSE06-D3(BJ)": 1.746}, "electrons_moved_up_to_the_semiconductor_1e12_per_cm2": {"r²SCAN+rVV10": [-0.38]}, "gap_eV": {"r²SCAN+rVV10": 0.542, "HSE06": 0.972}, "valence_and_conduction_edges_against_the_vacuum_above_eV": {"r²SCAN+rVV10": [-5.528, -4.986], "HSE06": [-5.798, -4.827]}, "their_places": {"r²SCAN+rVV10": ["Γ, with 100% and 0% on the layers from the bottom", "M, with 1% and 99% on the layers from the bottom"], "rev-vdW-DF2 with spin–orbit coupling": ["Γ, with 100% and 0% on the layers from the bottom", "M, with 1% and 99% on the layers from the bottom"], "HSE06": ["Γ, with 100% and 0% on the layers from the bottom", "M, with 1% and 99% on the layers from the bottom"]}, "alignment": {"r²SCAN+rVV10": "staggered, with the valence edge on the polar layer and the conduction edge on the semiconductor", "rev-vdW-DF2": "staggered, with the valence edge on the polar layer and the conduction edge on the semiconductor", "rev-vdW-DF2 with spin–orbit coupling": "staggered, with the valence edge on the polar layer and the conduction edge on the semiconductor", "optB86b-vdW": "staggered, with the valence edge on the polar layer and the conduction edge on the semiconductor", "HSE06": "staggered, with the valence edge on the polar layer and the conduction edge on the semiconductor"}, "semiconductor's_valence_and_conduction_edges_over_the_polar_layer's_eV": {"r²SCAN+rVV10": [-0.385, -1.082], "rev-vdW-DF2": [-0.229, -0.899], "rev-vdW-DF2 with spin–orbit coupling": [-0.069, null], "optB86b-vdW": [-0.228, -0.922], "HSE06": [-0.306, -1.146]}, "semiconductor's_edges_against_the_vacuum_below_the_polar_layer_eV": {"r²SCAN+rVV10": [-7.592, -6.664], "rev-vdW-DF2": [-7.16, -6.674], "rev-vdW-DF2 with spin–orbit coupling": [-6.969, -6.669], "optB86b-vdW": [-7.12, -6.64], "HSE06": [-7.85, -6.572]}}, "its dipole away from the semiconductor, which lies on its sixfold side": {"binding_energy_meV_per_A2": {"r²SCAN+rVV10": 17.17}, "spacing_A": {"r²SCAN+rVV10": 3.06, "rev-vdW-DF2": 2.95, "optB86b-vdW": 2.96}, "potential's_step_V": {"r²SCAN+rVV10": -1.615, "rev-vdW-DF2": -1.35, "optB86b-vdW": -1.367, "HSE06-D3(BJ)": -1.692}, "electrons_moved_up_to_the_semiconductor_1e12_per_cm2": {"r²SCAN+rVV10": [-2.07]}, "note_on_the_edges": "In rev-vdW-DF2 with spin–orbit coupling the filled and empty bands cross or nearly touch, so there is little or no gap.", "gap_eV": {"r²SCAN+rVV10": 0.453, "HSE06": 0.75}, "valence_and_conduction_edges_against_the_vacuum_above_eV": {"r²SCAN+rVV10": [-5.912, -5.458], "HSE06": [-6.104, -5.354]}, "their_places": {"r²SCAN+rVV10": ["Γ, with 0% and 100% on the layers from the bottom", "Γ, with 96% and 4% on the layers from the bottom"], "HSE06": ["Γ, with 0% and 100% on the layers from the bottom", "Γ, with 97% and 3% on the layers from the bottom"]}, "alignment": {"r²SCAN+rVV10": "staggered, with the valence edge on the semiconductor and the conduction edge on the polar layer", "rev-vdW-DF2": "broken, or nearly so, with the valence edge on the semiconductor and the conduction edge on the polar layer", "rev-vdW-DF2 with spin–orbit coupling": "gapless or nearly so, with filled and empty bands that cross or touch", "optB86b-vdW": "broken, or nearly so, with the valence edge on the semiconductor and the conduction edge on the polar layer", "HSE06": "staggered, with the valence edge on the semiconductor and the conduction edge on the polar layer"}, "semiconductor's_valence_and_conduction_edges_over_the_polar_layer's_eV": {"r²SCAN+rVV10": [1.271, 0.439], "rev-vdW-DF2": [1.187, 0.4], "rev-vdW-DF2 with spin–orbit coupling": [null, null], "optB86b-vdW": [1.202, 0.389], "HSE06": [1.43, 0.495]}, "semiconductor's_edges_against_the_vacuum_below_the_polar_layer_eV": {"r²SCAN+rVV10": [-4.297, -3.405], "rev-vdW-DF2": [-4.323, -3.871], "rev-vdW-DF2 with spin–orbit coupling": [null, null], "optB86b-vdW": [-4.258, -3.812], "HSE06": [-4.412, -3.167]}}}, "changes_as_the_dipole_turns_towards_the_semiconductor": {"energy_meV_per_A2": {"r²SCAN+rVV10": 0.58, "rev-vdW-DF2": 0.84, "optB86b-vdW": 0.75, "HSE06-D3(BJ)": 0.82}, "methods_agree_on_the_lower_polarity": "yes", "potential's_step_V": {"r²SCAN+rVV10": 3.293, "rev-vdW-DF2": 2.833, "optB86b-vdW": 2.858, "HSE06-D3(BJ)": 3.438}, "mean_electrostatic_potential_at_the_semiconductor's_atoms_over_the_polar_layer's_V": {"r²SCAN+rVV10": 1.62, "rev-vdW-DF2": 1.372, "rev-vdW-DF2 with spin–orbit coupling": 1.318, "optB86b-vdW": 1.385, "HSE06": 1.702}, "semiconductor's_valence_edge_over_the_polar_layer's_eV": {"r²SCAN+rVV10": -1.656, "rev-vdW-DF2": -1.415, "optB86b-vdW": -1.429, "HSE06": -1.737, "methods_agree_on_the_sign": "yes"}, "semiconductor's_conduction_edge_over_the_polar_layer's_eV": {"r²SCAN+rVV10": -1.521, "rev-vdW-DF2": -1.299, "optB86b-vdW": -1.31, "HSE06": -1.641, "methods_agree_on_the_sign": "yes"}}, "r²SCAN+rVV10_structure_with_the_dipole_towards_the_semiconductor": {"cell_A": [[3.2462, -1.8742, 0.0], [3.2462, 1.8742, 0.0], [0.0, 0.0, 27.0]], "fractional_positions": {"S": "0.3333 0.3333 0.2652; 0.6667 0.6667 0.3736; 0.3333 0.3333 0.5068", "In": "0.0000 0.0000 0.3119; 0.6667 0.6667 0.4616", "Se": "0.0000 0.0000 0.6206; 0.3333 0.3333 0.7361", "Hf": "0.6667 0.6667 0.6784"}}, "notes_on_the_results": {"doubts": ["In rev-vdW-DF2, rev-vdW-DF2 with spin–orbit coupling and optB86b-vdW the gap with the dipole away from the semiconductor is under 0.15 eV, or closed (bands that overlap can show as a negative gap, or as a small positive one). So small a gap is rough, since the k-mesh and the smearing can move it by a few hundredths of an eV or more."]}, "run_times": ["r²SCAN+rVV10 relaxation in VASP, 7 runs (3 to 8 atoms): 129 to 614 s each on 8 vCPUs (AMD EPYC, Intel Xeon).", "rev-vdW-DF2 relaxation in VASP, 17 runs (3 to 8 atoms): 97 to 339 s each on 8 vCPUs (AMD EPYC, Intel Xeon).", "r²SCAN+rVV10 single point and bands in VASP, 2 runs (8 atoms): 191 to 214 s each on 16 vCPUs (AMD EPYC).", "r²SCAN+rVV10 single points in VASP (3 atoms): 748 s on 8 vCPUs (AMD EPYC).", "rev-vdW-DF2 single point and bands in VASP, 3 runs (8 atoms): 175 to 210 s each on 8 vCPUs (AMD EPYC, Intel Xeon).", "rev-vdW-DF2 single point and bands with spin–orbit coupling in VASP, 4 runs (8 atoms): 282 to 677 s each on 16 vCPUs (AMD EPYC, Intel Xeon).", "rev-vdW-DF2 single point and bands with spin–orbit coupling in VASP (8 atoms): 751 s on 32 vCPUs (Intel Xeon).", "rev-vdW-DF2 single points in VASP (3 atoms): 53 s on 8 vCPUs (Intel Xeon).", "optB86b-vdW relaxation in VASP, 5 runs (3 to 8 atoms): 120 to 236 s each on 8 vCPUs (AMD EPYC, Intel Xeon).", "optB86b-vdW single point and bands in VASP, 3 runs (8 atoms): 88 to 186 s each on 8 vCPUs (AMD EPYC, Intel Xeon).", "optB86b-vdW single points in VASP (3 atoms): 47 s on 8 vCPUs (AMD EPYC).", "r²SCAN+rVV10 single points with spin in VASP, 2 runs (8 atoms): 312 to 328 s each on 8 vCPUs (Intel Xeon).", "r²SCAN+rVV10 single points of the layers, together and alone, in VASP, 2 runs (8 atoms): 475 to 616 s each on 8 vCPUs (AMD EPYC).", "HSE06-D3(BJ) single point in VASP, 2 runs (8 atoms): 961 to 1,062 s each on 32 vCPUs (AMD EPYC)."]}